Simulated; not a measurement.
{"subject": "Diffusion of N as an interstitial along the coincidence interface of Al3Sc(111) with N-terminated wurtzite AlN(000-1)", "series": ["Interstitials diffusing along the coincidence interface of Al3Sc(111) with N-terminated wurtzite AlN(000-1), in which the moving element changes", "Diffusion of N as an interstitial along interfaces of Al3Sc (L12), in which the liner or cap changes"], "method": "Plane-wave PAW r²SCAN, at a cutoff of 510 eV, with no spin–orbit coupling, zero-point energy, tunnelling or entropy. The periodic cell has 212 sites and one defect, 11.6 Å from its images. Its size is fixed, as are the atoms at its second interface, 16.5 Å away through the Al3Sc and 10.2 Å on the other side. The perfect crystal's cell has 108 sites, and meshes that are about as dense. A learned potential proposed the defect's forms and the hops between them, some of several atoms at once, from 4.5 Å into the Al3Sc, where heights are negative, to 1.0 Å beyond the interface. The guest wasn't tried on the sites of the AlN or inside that, where it may lie lower. An optimiser of ours then relaxed on r²SCAN's forces the forms that might be lowest, and the forms and saddles of the lowest routes, aiming at 0.03 eV/Å, on 4 k-points and with a Gaussian smearing of 0.25 eV. Those runs had no spin. Hops in which atoms pass from site to site in a ring round the cell, or that take an antisite about half its width from the rest of the defect, were left out. Each relaxed hop was traced from end to end, in steps that move no atom by more than about 1 Å, so a short one may have no points but its ends and its top. No frequencies were calculated. Each energy is a single point on 20 k-points, with a search for lower electronic states, extrapolated from a smearing of 0.15 eV. There the program solves a few k-points and interpolates to the rest, and the search's trials take a coarser mesh. The other methods are such single points on r²SCAN's deciding structures, on 20 k-points, scaled to their own volume of Al3Sc: PBEsol (480 eV, lengths × 0.9961) and RPBE (480 eV, lengths × 1.0128). Lengths, charges and moments are r²SCAN's. A route is a chain of hops that carries N on without end, at least partly along the named direction, and its migration barrier is its highest point over that defect's lowest form. Each migration barrier counts from the lowest state in its own cell, so where the interface binds the mover it can have a higher one than the crystal and still carry more.", "known_errors": "In random cases without a gap, a second search, twice as hard and on another potential, changed the easiest direction's value by 0.03 eV on average (2% of the mean value), and by over 0.1 eV in 4 of 32, and the other direction's by 0.02 eV on average (1% of the mean value), and by over 0.1 eV in 3 of 32. In tests, mostly of metals' grain boundaries, a new search in a cell of about twice the area changed the easiest direction's value by 0.15 eV on average (8% of the mean value), and by over 0.1 eV in 7 of 12, and the other direction's by 0.13 eV on average (6% of the mean value), and by over 0.1 eV in 3 of 11. One ordered boundary or interface at 0 K isn't a real one, which is more disordered and has many routes.", "lab_check": "This sort missed its lab check, of activation energies along wires' interfaces. Differences between liners or caps were off by 0.39 eV, or 128% of their measured size. Real liners and caps are often amorphous, and ours are crystals.", "clean_interface": {"method": "r²SCAN", "surface_cells_of_wire_and_partner": [4, 13], "angle_between_their_shortest_lattice_vectors_deg": 13.9, "wire_strain_percent": 0, "partner_principal_strains_percent": [3.2, 3.2], "wire_thickness_A": 16.5, "partner_thickness_A": 10.2, "wire_atoms_in_a_full_layer": 16, "wire_atoms_added_at_the_interface": 12, "wires_outer_layers": [{"atoms": 13, "spacing_from_the_partners_first_layer_A": 1.99}], "pairs_across_the_interface": {"Al-Al": {"shortest_A": 2.93}, "Al-N": {"shortest_A": 1.93, "within_2.3_A": {"pairs_per_nm2": 7.8, "mean_A": 1.95}}, "Sc-Al": {"shortest_A": 3.04, "within_3.49_A": {"pairs_per_nm2": 10.4, "mean_A": 3.22}}, "Sc-N": {"shortest_A": 2.09, "within_2.89_A": {"pairs_per_nm2": 3.5, "mean_A": 2.11}}}, "work_of_separation_J_m2": 3.52, "parted_face": "The faces keep the interface's own arrangement or number of atoms, so they aren't both perfect.", "work_of_adhesion_against_a_perfect_face_J_m2": 3.15, "work_of_parting_one_layer_within_the_wire_J_m2": 1.97, "found_by": "learned potentials' searches over translations and the number of the wire's formula units, with the lowest forms relaxed in r²SCAN. The orientation and termination were chosen, and the interface was kept sharp.", "antisites": "Unlike atoms of the wire have changed places beside the clean interface, so some may lie on the other element's sites. Sites here are named by their atoms in the clean cell. So a guest or vacancy in such an atom's place is really on the other sublattice, and its binding includes that antisite's removal, while the other element in its place restores the crystal's order."}, "in_the_perfect_crystal": [{"defect": "N as an interstitial", "searched": {"PET-MAD": {"starts": 25, "forms": 2, "paths": 14}, "r²SCAN": {"forms": 2, "paths": 2}}, "forms": [{"form": "A", "N": {"neighbours_A": {"Al": [2.02, 2.02, 2.02, 2.02], "Sc": [2.16, 2.16]}, "next_atom_beyond_those_A": 3.56, "Voronoi_volume_A3": 8.8, "Bader_charge_e": -2.69}, "over_the_lowest_form_eV": {"r²SCAN": 0.0}}, {"form": "B", "N": {"neighbours_A": {"Al": [1.83, 1.83, 1.84], "Sc": [2.06]}, "next_atom_beyond_those_A": 3.17, "Voronoi_volume_A3": 10.4, "Bader_charge_e": -2.44}, "over_the_lowest_form_eV": {"r²SCAN": 0.7}}], "main_hops": [{"hop": 1, "between_forms": ["B", "B"], "atoms_that_move_A": [["N", 1.68]], "N_at_the_top": {"neighbours_A": {"Al": [1.81, 1.81]}, "next_atom_beyond_those_A": 2.07, "Voronoi_volume_A3": 9.7, "Bader_charge_e": -2.6}, "top_over_its_two_ends_eV": {"r²SCAN": [0.22, 0.22]}, "top_over_the_lowest_form_eV": {"r²SCAN": 0.92}}, {"hop": 2, "between_forms": ["A", "B"], "atoms_that_move_A": [["N", 1.89]], "N_at_the_top": {"neighbours_A": {"Al": [1.79, 1.79]}, "next_atom_beyond_those_A": 2.12, "Voronoi_volume_A3": 10.3, "Bader_charge_e": -2.35}, "top_over_its_two_ends_eV": {"r²SCAN": [1.06, 0.36]}, "top_over_the_lowest_form_eV": {"r²SCAN": 1.06}}], "lowest_route_in_any_direction": {"hops_in_a_repeat": 3, "repeat_A": 4.09, "highest_hop": 2, "migration_barrier_eV": {"r²SCAN": 1.06, "PBEsol": 1.1, "RPBE": 0.9}}}], "at_the_interface": [{"defect": "N as an interstitial", "searched": {"PET-MAD": {"starts": 224, "forms": 67, "paths": 648}, "r²SCAN": {"forms": 32, "paths": 18, "further_tops_looked_at": 66}}, "forms": [{"form": "A", "N": {"height_A": -1.55, "neighbours_A": {"Al": [1.85, 1.92], "Sc": [2.06, 2.09]}, "next_atom_beyond_those_A": 2.95, "Voronoi_volume_A3": 11.7, "Bader_charge_e": -2.26}, "over_the_lowest_form_eV": {"r²SCAN": 0.0}}, {"form": "B", "N": {"height_A": -1.9, "neighbours_A": {"Al": [1.97, 1.98, 2.14], "Sc": [2.15, 2.15]}, "next_atom_beyond_those_A": 3.25, "Voronoi_volume_A3": 11.6, "Bader_charge_e": -2.43}, "over_the_lowest_form_eV": {"r²SCAN": 0.01}}, {"form": "C", "N": {"height_A": -1.25, "neighbours_A": {"Al": [1.85, 1.86], "Sc": [2.03, 2.08]}, "next_atom_beyond_those_A": 2.88, "Voronoi_volume_A3": 11.4, "Bader_charge_e": -2.2}, "over_the_lowest_form_eV": {"r²SCAN": 0.23}}, {"form": "D", "N": {"height_A": -1.51, "neighbours_A": {"Al": [1.85, 1.92, 1.94], "Sc": [2.03]}, "next_atom_beyond_those_A": 2.89, "Voronoi_volume_A3": 10.8, "Bader_charge_e": -2.43}, "over_the_lowest_form_eV": {"r²SCAN": 0.44}}, {"form": "E", "N": {"height_A": -1.11, "neighbours_A": {"Al": [1.86, 1.87, 1.91], "Sc": [2.16]}, "next_atom_beyond_those_A": 2.59, "Voronoi_volume_A3": 10.8}, "over_the_lowest_form_eV": {"r²SCAN": 0.54}}, {"form": "F", "N": {"height_A": -1.91, "neighbours_A": {"Al": [1.95, 2.07, 2.09, 2.1], "Sc": [2.17, 2.36]}, "next_atom_beyond_those_A": 3.28, "Voronoi_volume_A3": 9.8}, "over_the_lowest_form_eV": {"r²SCAN": 0.63}}, {"form": "G", "N": {"height_A": -2.13, "neighbours_A": {"Al": [1.9, 1.91, 1.99], "Sc": [2.16, 2.26]}, "next_atom_beyond_those_A": 2.97, "Voronoi_volume_A3": 10.5, "Bader_charge_e": -2.48}, "over_the_lowest_form_eV": {"r²SCAN": 0.64}}], "main_hops": [{"hop": 1, "between_forms": ["F", "A"], "atoms_that_move_A": [["N", 2.13]], "N_at_the_top": {"height_A": -1.32, "neighbours_A": {"Al": [1.83, 1.93, 2.15], "Sc": [2.03]}, "next_atom_beyond_those_A": 2.81, "Voronoi_volume_A3": 11.1, "Bader_charge_e": -2.39}, "top_over_its_two_ends_eV": {"r²SCAN": [0.63, 1.26]}, "top_over_the_lowest_form_eV": {"r²SCAN": 1.26}}, {"hop": 2, "between_forms": ["D", "G"], "atoms_that_move_A": [["N", 1.9]], "N_at_the_top": {"height_A": -1.7, "neighbours_A": {"Al": [1.79, 1.84], "Sc": [2.0]}, "next_atom_beyond_those_A": 2.73, "Voronoi_volume_A3": 12.0}, "top_over_its_two_ends_eV": {"r²SCAN": [0.89, 0.68]}, "top_over_the_lowest_form_eV": {"r²SCAN": 1.32}}, {"hop": 3, "between_forms": ["F", "E"], "atoms_that_move_A": [["N", 1.91]], "N_at_the_top": {"height_A": -1.39, "neighbours_A": {"Al": [1.88, 1.9]}, "next_atom_beyond_those_A": 2.19, "Voronoi_volume_A3": 11.3, "Bader_charge_e": -2.28}, "top_over_its_two_ends_eV": {"r²SCAN": [0.72, 0.81]}, "top_over_the_lowest_form_eV": {"r²SCAN": 1.35}}, {"hop": 4, "between_forms": ["C", "D"], "atoms_that_move_A": [["N", 2.07]], "N_at_the_top": {"height_A": -1.66, "neighbours_A": {"Al": [1.83], "Sc": [1.98, 2.02]}, "next_atom_beyond_those_A": 2.37, "Voronoi_volume_A3": 12.3, "Bader_charge_e": -2.1}, "top_over_its_two_ends_eV": {"r²SCAN": [1.12, 0.92]}, "top_over_the_lowest_form_eV": {"r²SCAN": 1.35}}], "lowest_route_along_[10-1]": {"hops_in_a_repeat": 10, "repeat_A": {"[10-1]": 5.78, "[-12-1]": 10.01}, "highest_hop": 4, "migration_barrier_eV": {"r²SCAN": 1.35, "PBEsol": 1.26, "RPBE": 1.24}}, "lowest_route_along_[-12-1]": {"hops_in_a_repeat": 10, "repeat_A": {"[10-1]": 5.78, "[-12-1]": 10.01}, "highest_hop": 4, "migration_barrier_eV": {"r²SCAN": 1.35, "PBEsol": 1.26, "RPBE": 1.24}}}], "result": {"in the perfect crystal": {"migration_barrier_eV": {"r²SCAN": 1.06, "PBEsol": 1.1, "RPBE": 0.9}}, "along [10-1]": {"migration_barrier_eV": {"r²SCAN": 1.35, "PBEsol": 1.26, "RPBE": 1.24}}, "along [-12-1]": {"migration_barrier_eV": {"r²SCAN": 1.35, "PBEsol": 1.26, "RPBE": 1.24}}, "segregation_energy_eV_negative_if_bound": {"r²SCAN": -1.56, "PBEsol": -1.35, "RPBE": -1.41}, "easiest_top_over_the_lowest_state_in_the_perfect_crystal_eV": {"r²SCAN": -0.2, "PBEsol": -0.09, "RPBE": -0.17}, "easiest_direction_less_the_perfect_crystal_eV": {"r²SCAN": 0.29, "PBEsol": 0.16, "RPBE": 0.34}, "agreement": "The methods agree on the sign. In r²SCAN, PBEsol and RPBE the migration barrier is higher along the interface. They span 0.18 eV, or 53% of the largest.", "with_the_segregation_energy_counted": {"about": "That difference plus the segregation energy is the change in the activation energy of the flux that this defect carries, while it's dilute and in equilibrium with the perfect crystal. A strongly bound one soon fills its sites, and then gains less. Another defect may carry more.", "easiest_direction_less_the_perfect_crystal_eV": {"r²SCAN": -1.27, "PBEsol": -1.19, "RPBE": -1.07}, "agreement": "The methods agree on the sign. In r²SCAN, PBEsol and RPBE that flux has a lower activation energy along the interface. They span 0.20 eV, or 16% of the largest."}, "log10_rates": {"about": "The common logarithm of (kT/h) exp(−E/kT), per second, with that migration barrier as E. The prefactor is assumed, and entropies and correlation are left out, so it may be off by a few powers of ten. It's for a defect that is already there.", "at_100_C": {"easiest direction": {"r²SCAN": -5.3, "PBEsol": -4.1, "RPBE": -3.9, "spread": 1.4}, "perfect crystal": {"r²SCAN": -1.4, "PBEsol": -2.0, "RPBE": 0.7, "spread": 2.7}}, "at_400_C": {"easiest direction": {"r²SCAN": 3.0, "PBEsol": 3.7, "RPBE": 3.9, "spread": 0.9}, "perfect crystal": {"r²SCAN": 5.2, "PBEsol": 4.9, "RPBE": 6.4, "spread": 1.5}}}}, "structures": {"of": "N as an interstitial, at the interface, relaxed in r²SCAN", "cell_A": [[11.5584, 0.0, 0.0], [-5.7792, 10.0099, 0.0], [0.4357, -1.8215, 26.6868]], "interface_at_z_A": 13.34, "symbols": "Sc Al Al Al Sc Al Al Al Sc Al Al Al Sc Al Al Al N N N N N N N N N N N N N Al Al Al Al Al Al Al Al Al Al Al Al Al Sc Al Al Al Sc Al Al Al Sc Al Al Al Sc Al Al Al Sc Al Al Al Sc Al Al Al Sc Al Al Al Sc Al Al Al Sc Al Al Al Sc Al Al Al Sc Al Al Al Sc Al Al Al Sc Al Al Al Sc Al Al Al Sc Al Al Al Sc Al Al Al Al Al Al Al Al Al Al Al Al Al Al Al Sc Sc Sc Sc N N N N N N N N N N N N N Al Al Al Al Al Al Al Al Al Al Al Al Al N N N N N N N N N N N N N Al Al Al Al Al Al Al Al Al Al Al Al Al N N N N N N N N N N N N N Al Al Al Al Al Al Al Al Al Al Al Al Al Al Al Al Al Al Al Sc Sc Sc Al Al Al N", "lowest_form_A": [[6.59, 7.03, 24.88], [2.22, -0.42, 24.78], [-2.12, 7.07, 24.79], [10.94, -0.4, 24.85], [9.44, 2.07, 24.97], [-0.71, 4.6, 24.86], [0.74, 2.11, 24.89], [7.99, 4.53, 24.89], [0.8, 7.12, 24.88], [8.05, -0.42, 24.88], [3.72, 7.06, 24.82], [5.12, -0.43, 24.79], [3.61, 2.07, 24.88], [5.08, 4.54, 24.82], [6.55, 2.02, 24.86], [2.21, 4.63, 24.82], [-2.54, 3.92, 21.59], [6.77, 6.24, 21.71], [5.93, 3.16, 21.63], [4.52, 8.52, 21.63], [3.68, 5.42, 21.63], [2.84, 2.34, 21.71], [8.09, 0.8, 21.59], [1.43, 7.7, 21.7], [0.59, 4.61, 21.64], [-0.29, 1.55, 21.59], [5.02, 0.04, 21.64], [-1.65, 6.96, 21.65], [1.9, -0.73, 21.65], [9.46, 2.09, 21.52], [7.25, 4.42, 22.26], [6.34, 1.36, 22.24], [4.95, 6.73, 22.24], [4.17, 3.67, 22.25], [3.24, 0.52, 22.24], [8.54, -0.99, 22.25], [1.92, 5.88, 22.25], [1.03, 2.83, 22.27], [0.09, -0.24, 22.24], [-0.34, 8.26, 22.24], [-1.17, 5.15, 22.24], [-3.41, 7.49, 22.24], [-2.59, 7.25, 0.58], [-1.12, 9.74, 0.53], [0.32, 7.24, 0.52], [-3.99, 9.75, 0.53], [0.36, 2.26, 0.57], [1.77, 4.76, 0.54], [3.23, 2.22, 0.54], [-1.11, 4.76, 0.57], [3.23, 7.24, 0.57], [4.69, 9.74, 0.52], [6.1, 7.22, 0.54], [1.81, 9.74, 0.54], [6.12, 2.2, 0.57], [7.54, 4.72, 0.57], [9.03, 2.22, 0.57], [4.67, 4.72, 0.52], [0.33, 5.59, 2.91], [1.78, 8.08, 2.92], [3.22, 5.58, 2.92], [-1.12, 8.08, 2.92], [3.22, 0.57, 2.91], [4.67, 3.06, 2.92], [6.12, 0.56, 2.91], [1.78, 3.08, 2.91], [6.1, 5.57, 2.91], [-4.01, 8.07, 2.92], [-2.56, 5.58, 2.94], [4.67, 8.07, 2.92], [9.01, 0.56, 2.91], [-1.11, 3.08, 2.93], [0.34, 0.57, 2.92], [7.56, 3.06, 2.94], [3.21, 3.91, 5.26], [4.66, 6.41, 5.29], [6.1, 3.92, 5.29], [1.78, 6.42, 5.29], [0.33, 8.92, 5.27], [7.56, 1.4, 5.29], [3.22, 8.91, 5.29], [4.67, 1.41, 5.28], [9.0, 3.92, 5.32], [-1.11, 6.42, 5.29], [0.33, 3.93, 5.28], [7.54, 6.41, 5.29], [6.11, 8.91, 5.27], [1.77, 1.42, 5.27], [-2.56, 8.91, 5.28], [10.44, 1.4, 5.29], [6.15, 2.22, 7.65], [7.54, 4.74, 7.7], [8.99, 2.25, 7.69], [4.68, 4.72, 7.65], [3.23, 7.24, 7.68], [10.41, -0.22, 7.62], [6.1, 7.27, 7.66], [7.52, -0.29, 7.67], [0.31, 2.32, 7.61], [1.81, 4.73, 7.67], [3.24, 2.2, 7.63], [-1.13, 4.76, 7.71], [-2.62, 7.23, 7.66], [4.6, -0.26, 7.65], [0.32, 7.22, 7.64], [1.78, -0.2, 7.69], [-1.16, 3.08, 10.1], [0.27, 0.71, 9.8], [7.55, 3.09, 10.1], [-4.08, 8.34, 9.99], [-2.56, 5.64, 10.18], [4.67, 8.17, 10.03], [4.69, 2.89, 9.9], [5.91, 0.41, 10.02], [2.01, 2.95, 10.02], [1.72, 8.02, 10.01], [3.3, 5.52, 10.03], [-1.16, 8.09, 9.85], [8.85, 0.57, 10.09], [6.15, 5.63, 10.07], [3.26, 0.56, 11.97], [0.4, 5.48, 10.11], [9.46, 2.07, 14.38], [7.24, 4.39, 14.36], [6.38, 1.33, 14.29], [5.02, 6.7, 14.39], [4.11, 3.63, 14.35], [3.25, 0.55, 14.19], [8.59, -0.98, 14.4], [1.9, 5.93, 14.37], [0.99, 2.85, 14.3], [0.14, -0.24, 14.38], [-0.31, 8.25, 14.33], [-1.19, 5.15, 14.36], [-3.42, 7.41, 14.3], [-2.54, 3.87, 14.88], [6.78, 6.18, 14.88], [5.89, 3.12, 14.84], [4.58, 8.49, 14.9], [3.68, 5.43, 14.9], [2.78, 2.31, 14.81], [8.14, 0.8, 14.89], [1.47, 7.73, 14.88], [0.59, 4.65, 14.86], [-0.32, 1.55, 14.87], [5.01, 0.05, 14.8], [-1.63, 6.95, 14.85], [1.95, -0.75, 14.79], [-2.54, 3.87, 16.81], [6.8, 6.2, 16.77], [5.9, 3.11, 16.75], [4.57, 8.49, 16.79], [3.68, 5.42, 16.79], [2.79, 2.32, 16.72], [8.13, 0.81, 16.81], [1.45, 7.73, 16.77], [0.58, 4.64, 16.76], [-0.32, 1.57, 16.8], [5.01, 0.04, 16.73], [-1.65, 6.96, 16.75], [1.93, -0.75, 16.72], [9.46, 2.08, 17.34], [7.22, 4.4, 17.29], [6.33, 1.32, 17.29], [5.02, 6.7, 17.32], [4.12, 3.61, 17.28], [3.24, 0.54, 17.29], [8.57, -1.01, 17.3], [1.9, 5.93, 17.31], [1.04, 2.85, 17.29], [0.15, -0.25, 17.26], [-0.32, 8.25, 17.28], [-1.19, 5.17, 17.28], [-3.42, 7.47, 17.3], [9.46, 2.09, 19.34], [7.22, 4.43, 19.19], [6.32, 1.33, 19.18], [5.01, 6.71, 19.21], [4.13, 3.62, 19.19], [3.24, 0.55, 19.2], [8.55, -1.03, 19.2], [1.9, 5.93, 19.21], [1.06, 2.85, 19.19], [0.14, -0.26, 19.17], [-0.32, 8.26, 19.2], [-1.18, 5.19, 19.18], [-3.43, 7.47, 19.2], [-2.56, 3.99, 19.68], [6.78, 6.22, 19.77], [5.9, 3.13, 19.74], [4.56, 8.5, 19.74], [3.68, 5.42, 19.73], [2.83, 2.34, 19.77], [8.05, 0.74, 19.68], [1.44, 7.7, 19.77], [0.58, 4.64, 19.75], [-0.21, 1.53, 19.68], [5.0, 0.03, 19.74], [-1.64, 6.97, 19.74], [1.91, -0.75, 19.74], [2.96, 8.87, 12.44], [7.41, 4.39, 12.44], [4.8, 6.65, 12.44], [-1.26, 4.93, 12.44], [-3.43, 7.2, 12.4], [6.44, 1.56, 12.34], [3.83, 3.85, 12.29], [0.06, 8.39, 12.27], [0.11, -0.46, 12.27], [0.76, 2.74, 12.34], [9.36, 2.21, 12.44], [1.96, 6.2, 12.43], [-3.73, 8.92, 11.79]], "top_of_the_easiest_route_A": [[6.59, 7.03, 24.88], [2.22, -0.42, 24.78], [-2.12, 7.07, 24.79], [10.94, -0.4, 24.85], [9.44, 2.07, 24.97], [-0.71, 4.6, 24.86], [0.74, 2.11, 24.89], [7.99, 4.53, 24.89], [0.8, 7.12, 24.88], [8.05, -0.42, 24.88], [3.72, 7.06, 24.82], [5.12, -0.43, 24.79], [3.61, 2.07, 24.88], [5.08, 4.54, 24.82], [6.55, 2.02, 24.86], [2.21, 4.63, 24.82], [-2.54, 3.92, 21.59], [6.77, 6.24, 21.71], [5.93, 3.16, 21.63], [4.52, 8.52, 21.63], [3.68, 5.42, 21.63], [2.84, 2.34, 21.71], [8.09, 0.8, 21.59], [1.43, 7.7, 21.7], [0.59, 4.61, 21.64], [-0.29, 1.55, 21.59], [5.02, 0.04, 21.64], [-1.65, 6.96, 21.65], [1.9, -0.73, 21.65], [9.46, 2.09, 21.52], [7.25, 4.42, 22.26], [6.34, 1.36, 22.24], [4.95, 6.73, 22.24], [4.17, 3.67, 22.25], [3.24, 0.52, 22.24], [8.54, -0.99, 22.25], [1.92, 5.88, 22.25], [1.03, 2.83, 22.27], [0.09, -0.24, 22.24], [-0.34, 8.26, 22.24], [-1.17, 5.15, 22.24], [-3.41, 7.49, 22.24], [-2.58, 7.24, 0.58], [-1.12, 9.73, 0.54], [0.33, 7.24, 0.52], [-3.99, 9.74, 0.53], [0.36, 2.24, 0.58], [1.77, 4.75, 0.54], [3.23, 2.21, 0.54], [-1.11, 4.75, 0.57], [3.23, 7.23, 0.58], [4.69, 9.73, 0.52], [6.1, 7.2, 0.54], [1.81, 9.73, 0.54], [6.12, 2.19, 0.57], [7.54, 4.71, 0.57], [9.03, 2.21, 0.57], [4.67, 4.71, 0.52], [0.34, 5.57, 2.92], [1.78, 8.06, 2.93], [3.22, 5.56, 2.93], [-1.12, 8.06, 2.92], [3.22, 0.55, 2.91], [4.67, 3.04, 2.92], [6.12, 0.54, 2.92], [1.78, 3.06, 2.92], [6.1, 5.55, 2.92], [-4.0, 8.05, 2.91], [-2.56, 5.56, 2.94], [4.66, 8.05, 2.92], [9.01, 0.54, 2.91], [-1.1, 3.06, 2.93], [0.34, 0.55, 2.91], [7.56, 3.04, 2.94], [3.22, 3.89, 5.28], [4.66, 6.39, 5.3], [6.11, 3.88, 5.29], [1.78, 6.39, 5.31], [0.33, 8.88, 5.28], [7.56, 1.36, 5.29], [3.22, 8.88, 5.3], [4.67, 1.38, 5.28], [9.01, 3.88, 5.31], [-1.11, 6.39, 5.31], [0.34, 3.91, 5.29], [7.54, 6.38, 5.3], [6.11, 8.89, 5.25], [1.77, 1.38, 5.27], [-2.56, 8.88, 5.28], [10.45, 1.38, 5.28], [6.15, 2.16, 7.63], [7.55, 4.69, 7.66], [9.0, 2.2, 7.68], [4.68, 4.67, 7.69], [3.23, 7.2, 7.73], [10.44, -0.26, 7.64], [6.11, 7.27, 7.65], [7.52, -0.33, 7.68], [0.32, 2.27, 7.63], [1.8, 4.7, 7.68], [3.22, 2.15, 7.6], [-1.12, 4.72, 7.7], [-2.62, 7.18, 7.68], [4.6, -0.3, 7.66], [0.31, 7.2, 7.68], [1.78, -0.25, 7.63], [-1.14, 3.05, 10.09], [0.44, 0.66, 9.85], [7.55, 3.02, 10.05], [-4.09, 8.32, 10.04], [-2.55, 5.53, 10.18], [4.68, 8.22, 10.02], [4.63, 2.66, 9.85], [5.94, 0.32, 10.02], [2.01, 2.97, 10.02], [1.71, 8.0, 10.06], [3.31, 5.52, 10.11], [-1.3, 8.11, 9.93], [8.89, 0.55, 10.08], [6.17, 5.62, 10.04], [3.22, 0.49, 11.96], [0.38, 5.45, 10.1], [9.46, 2.07, 14.39], [7.23, 4.43, 14.29], [6.38, 1.34, 14.29], [5.01, 6.72, 14.36], [4.1, 3.64, 14.37], [3.24, 0.56, 14.16], [8.57, -0.97, 14.4], [1.91, 5.94, 14.36], [1.0, 2.86, 14.3], [0.13, -0.23, 14.4], [-0.3, 8.27, 14.37], [-1.19, 5.16, 14.35], [-3.41, 7.46, 14.26], [-2.54, 3.88, 14.86], [6.79, 6.21, 14.83], [5.89, 3.14, 14.82], [4.57, 8.51, 14.9], [3.68, 5.43, 14.91], [2.78, 2.32, 14.82], [8.12, 0.81, 14.89], [1.47, 7.74, 14.88], [0.59, 4.66, 14.85], [-0.32, 1.57, 14.88], [5.0, 0.07, 14.81], [-1.63, 6.97, 14.84], [1.94, -0.73, 14.8], [-2.55, 3.89, 16.79], [6.8, 6.21, 16.74], [5.91, 3.13, 16.74], [4.57, 8.5, 16.8], [3.68, 5.43, 16.8], [2.79, 2.33, 16.73], [8.12, 0.82, 16.82], [1.46, 7.73, 16.78], [0.58, 4.65, 16.76], [-0.32, 1.58, 16.8], [5.0, 0.06, 16.73], [-1.65, 6.97, 16.75], [1.93, -0.74, 16.72], [9.46, 2.1, 17.33], [7.22, 4.42, 17.28], [6.33, 1.34, 17.28], [5.02, 6.71, 17.31], [4.12, 3.62, 17.27], [3.24, 0.55, 17.3], [8.56, -1.01, 17.3], [1.9, 5.94, 17.31], [1.04, 2.86, 17.29], [0.15, -0.24, 17.26], [-0.32, 8.26, 17.27], [-1.19, 5.18, 17.28], [-3.42, 7.48, 17.29], [9.46, 2.09, 19.33], [7.22, 4.44, 19.19], [6.32, 1.33, 19.18], [5.01, 6.71, 19.21], [4.13, 3.62, 19.19], [3.23, 0.55, 19.2], [8.55, -1.02, 19.2], [1.9, 5.93, 19.21], [1.06, 2.86, 19.19], [0.14, -0.25, 19.17], [-0.32, 8.26, 19.19], [-1.18, 5.19, 19.18], [-3.43, 7.48, 19.2], [-2.56, 4.0, 19.68], [6.78, 6.23, 19.78], [5.9, 3.14, 19.74], [4.56, 8.5, 19.74], [3.68, 5.42, 19.73], [2.83, 2.35, 19.77], [8.04, 0.74, 19.68], [1.44, 7.71, 19.77], [0.58, 4.64, 19.75], [-0.21, 1.54, 19.68], [5.0, 0.04, 19.74], [-1.65, 6.98, 19.74], [1.91, -0.74, 19.74], [2.95, 8.9, 12.44], [7.49, 4.27, 12.38], [4.68, 6.84, 12.49], [-1.23, 4.94, 12.43], [-3.11, 7.46, 12.33], [6.39, 1.57, 12.33], [3.88, 3.77, 12.28], [-0.03, 8.43, 12.31], [0.05, -0.42, 12.31], [0.74, 2.69, 12.35], [9.44, 2.16, 12.45], [1.86, 6.26, 12.42], [5.06, 5.24, 11.69]]}, "run_times": ["search for forms and paths on the learned potential PET-MAD (213 atoms): 8,690 s on 16 vCPUs (AMD EPYC).", "r²SCAN relaxations of forms, paths and saddles in the DFT code, 19 runs (213 atoms): 13 to 276 s each on one H100.", "force constants on the learned potential PET-MAD, from which DFT's optimiser starts, 11 runs (213 atoms): 104 to 378 s each on 8 vCPUs (AMD EPYC, Intel Xeon).", "search for forms and paths on the learned potential PET-MAD, 16 runs (109 to 213 atoms): 4 to 3,083 s each on 8 vCPUs (AMD EPYC, Intel Xeon).", "r²SCAN single point, with a search for lower electronic states, in the DFT code, 12 runs (212 to 213 atoms): 38 to 47 s each on one H100.", "PBEsol stresses of the perfect crystal, for its lattice, in the DFT code (4 atoms): 5 s on 16 vCPUs (AMD EPYC).", "PBEsol single point, with a search for lower electronic states, in the DFT code, 5 runs (212 to 213 atoms): 22 to 25 s each on one H100.", "RPBE stresses of the perfect crystal, for its lattice, in the DFT code (4 atoms): 5 s on 16 vCPUs (AMD EPYC).", "RPBE single point, with a search for lower electronic states, in the DFT code, 5 runs (212 to 213 atoms): 23 to 28 s each on one H100.", "r²SCAN relaxations of forms, paths and saddles in the DFT code, 4 runs (109 atoms): 300 to 660 s each on 8 vCPUs (Intel Xeon).", "r²SCAN single point, with a search for lower electronic states, in the DFT code, 5 runs (108 to 109 atoms): 318 to 807 s each on 8 vCPUs (AMD EPYC, Intel Xeon).", "PBEsol single point, with a search for lower electronic states, in the DFT code, 3 runs (108 to 109 atoms): 115 to 207 s each on 8 vCPUs (AMD EPYC, Intel Xeon).", "RPBE single point, with a search for lower electronic states, in the DFT code, 3 runs (108 to 109 atoms): 118 to 182 s each on 8 vCPUs (AMD EPYC, Intel Xeon)."]}